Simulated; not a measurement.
{"property": "segregation of a dopant, solute or vacancy to a planar fault", "host": "C", "host_structure": "diamond-cubic", "fault": "coherent twin boundary on (1 1 1)", "guest": "Al on a site of C, at a charge of −1", "series": ["Guests on sites of C at the coherent twin boundary on (1 1 1) in diamond-cubic C"], "definition": "A segregation energy is that of the cell with the guest at a site, less that with it at the reference, 9.0 Å from the fault's middle. A negative one means that the fault binds the guest. The cell has a uniform background of opposite charge, and no free carriers. The record is for this charge alone, which needn't be the stable one.", "method": "r²SCAN, with plane waves and PAW, in a fixed periodic cell of 432 sites, in which the faults lie 19 Å apart and the guest 8.7 Å from its images. The learned potential PET-MAD, which knows no charge, relaxed 24 starts, with the guest or its neighbours pushed off each site. r²SCAN relaxed every atom, from each ideal site, shaken and without symmetry. The plane waves faded out smoothly about a cutoff of 390 eV, with Gaussian smearing of 0.01 eV, and energies are taken to zero width. The k-mesh was 3×3×1, shifted off Γ. The DFT code's search for lower electronic states ran on each final structure, and included magnetic ones. HSE06 and PBEsol repeated the main sites as single points on r²SCAN's structures, at 390 and 390 eV. The structures were scaled by 0.998 for PBEsol, which brings the pure host to that functional's own volume. There is no spin–orbit coupling, and no vibration or temperature. Neighbours are listed out to 1.88 Å, or to 1.22 times the nearest one's distance if that is more.", "known_errors": "No segregation energy has been checked against a measurement. Wider or longer cells moved ten guests' energies by 0.003 eV (3%) on average, and at most by 0.019. A search with about three times the starts, and harder shakes, changed one of 32 cases drawn at random by over 0.01 eV: an interstitial H, by 0.08. None of those guests had a lone pair.", "segregation_energy_on_the_site_nearest_the_fault's_middle_eV": {"r2SCAN": -0.26, "HSE06": -0.26, "PBEsol": -0.262}, "agreement": "The methods agree on the sign. They span 0.002, or 1% of their mean size.", "lowest_site_near_the_fault": {"height_ang": -1.3, "segregation_energy_eV": {"r2SCAN": -0.337, "HSE06": -0.328, "PBEsol": -0.324}}, "sites": [{"height_ang": -0.78, "segregation_energy_eV": {"r2SCAN": -0.26, "HSE06": -0.26, "PBEsol": -0.262}, "r2SCAN": {"without_the_guest": {"stacking": "hexagonal", "neighbours_ang": "3 C at 1.543, 1 C at 1.565", "bader_charge_e": -0.01}, "neighbours_ang": "3 C at 1.772, 1 C at 1.784", "move_off_the_site_ang": 0.02, "bader_charge_e": 2.42, "gap_on_a_mesh_that_misses_the_band_edges_eV": 2.65}}, {"height_ang": -1.3, "segregation_energy_eV": {"r2SCAN": -0.337, "HSE06": -0.328, "PBEsol": -0.324}, "r2SCAN": {"without_the_guest": {"stacking": "cubic", "neighbours_ang": "4 C at 1.542", "bader_charge_e": 0.01}, "neighbours_ang": "3 C at 1.777, 1 C at 1.783", "move_off_the_site_ang": 0.02, "bader_charge_e": 2.43, "gap_on_a_mesh_that_misses_the_band_edges_eV": 2.64}}, {"height_ang": -2.84, "segregation_energy_eV": {"r2SCAN": 0.063}, "r2SCAN": {"without_the_guest": {"stacking": "cubic", "neighbours_ang": "4 C at 1.541", "bader_charge_e": 0.0}, "neighbours_ang": "4 C at 1.767", "move_off_the_site_ang": 0.01, "bader_charge_e": 2.42, "gap_on_a_mesh_that_misses_the_band_edges_eV": 2.65}}, {"height_ang": -3.35, "segregation_energy_eV": {"r2SCAN": 0.005}, "r2SCAN": {"without_the_guest": {"stacking": "cubic", "neighbours_ang": "4 C at 1.542", "bader_charge_e": 0.0}, "neighbours_ang": "4 C at 1.770", "move_off_the_site_ang": 0.0, "bader_charge_e": 2.42, "gap_on_a_mesh_that_misses_the_band_edges_eV": 2.63}}, {"height_ang": -7.46, "segregation_energy_eV": {"r2SCAN": 0.0}, "r2SCAN": {"without_the_guest": {"stacking": "cubic", "neighbours_ang": "4 C at 1.541", "bader_charge_e": 0.0}, "neighbours_ang": "4 C at 1.770", "move_off_the_site_ang": 0.0, "bader_charge_e": 2.42, "gap_on_a_mesh_that_misses_the_band_edges_eV": 2.57}}, {"height_ang": -9.01, "role": "the reference", "stands_at_eV": 0.0, "r2SCAN": {"without_the_guest": {"stacking": "cubic", "neighbours_ang": "4 C at 1.541", "bader_charge_e": 0.0}, "neighbours_ang": "4 C at 1.770", "move_off_the_site_ang": 0.0, "bader_charge_e": 2.42, "gap_on_a_mesh_that_misses_the_band_edges_eV": 2.57}}], "clean_fault_r2SCAN": {"energy_mJ_per_m2": 122, "expansion_along_the_normal_ang": 0.028, "volume_for_each_site_ang3": 5.65}, "perfect_crystal_r2SCAN": {"space_group": "Fd-3m (227)", "unstrained_cell_to_which_the_indices_refer": {"a_ang": 3.56, "b_ang": 3.56, "c_ang": 3.56, "alpha": 90.0, "beta": 90.0, "gamma": 90.0}, "bulk_modulus_at_fixed_shape_and_sites_GPa": 452, "unstrained_gap_eV": 4.36}, "structures_r2SCAN": {"about": "The atoms are those nearest the guest, in Å from it, with z along the fault's normal.", "cell_ang": [[7.551, -4.36, 0.0], [0.0, 8.72, 0.0], [0.0, 0.0, 37.051]], "at_a_height_of_-0.78_ang": ["Al 0.000 0.000 0.000", "C -1.440 0.831 -0.613", "C 0.000 -1.663 -0.613", "C 1.440 0.831 -0.613", "C 0.000 0.000 1.784", "C 1.300 2.206 -0.032", "C 2.560 0.023 -0.032", "C -1.260 -2.229 -0.032", "C 1.260 -2.229 -0.032", "C -2.560 0.023 -0.032", "C -1.300 2.206 -0.032", "C -1.267 0.732 2.127", "C 0.000 -1.463 2.127", "C 1.267 0.732 2.127", "C -1.297 0.749 -2.106", "C 0.000 -1.497 -2.106", "C 1.297 0.749 -2.106"], "at_the_reference": ["Al 0.000 0.000 0.000", "C 1.441 0.832 -0.601", "C 0.000 -1.664 -0.601", "C -1.441 0.832 -0.601", "C 0.000 0.000 1.773", "C 1.297 2.207 -0.021", "C 2.559 0.020 -0.021", "C -1.262 -2.227 -0.021", "C 1.262 -2.227 -0.021", "C -2.560 0.020 -0.021", "C -1.297 2.207 -0.021", "C -1.266 -0.731 2.109", "C 1.266 -0.731 2.109", "C 0.000 1.462 2.109", "C 1.297 0.749 -2.095", "C 0.000 -1.498 -2.095", "C -1.297 0.749 -2.095"]}, "run_times": ["r²SCAN relaxation of the perfect crystal, in the DFT code (2 atoms): 6 s on 8 vCPUs (AMD EPYC).", "r²SCAN relaxation of a fault, with single points of it and of the perfect crystal, in the DFT code (36 atoms): 49 s on 16 vCPUs (AMD EPYC).", "a search of a guest's sites and forms on the learned potential PET-MAD (432 atoms): 469 s on 32 vCPUs (AMD EPYC).", "r²SCAN runs of the wide cell without a guest, in the DFT code, 2 runs (432 atoms): 46 to 302 s each on 16 vCPUs (AMD EPYC, AMD EPYC 9755).", "r²SCAN relaxation and single point of a guest at one site, in the DFT code, 6 runs (432 atoms): 888 to 1,636 s each on 16 vCPUs (AMD EPYC 9755, Intel Xeon).", "HSE06 single points on r²SCAN's structures, in the DFT code (432 atoms): 100 s on one H100.", "PBEsol search for the perfect crystal's volume, in the DFT code (2 atoms): 3 s on 8 vCPUs (AMD EPYC).", "PBEsol single points on r²SCAN's structures, in the DFT code, 3 runs (432 atoms): 228 to 301 s each on 16 vCPUs (AMD EPYC, Intel Xeon)."]}